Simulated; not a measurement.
{"formula": "Mg3TiIr2", "space_group": "Fd-3m", "property": "plasma frequency and Fermi velocity", "method": {"name": "r²SCAN", "program": "The DFT code and BoltzTraP2 26.3.1", "known_error": "In our tests on 28 metals, its plasma frequencies missed the measured ones by 13% in the median and were mostly too high, most of all in the magnets Fe and FeSn, at 1.7 and 2.6 times the measured."}, "notes": ["BoltzTraP2 interpolated the bands from 2456 irreducible k-points. The sums over the Fermi surface are at 300 K, without spin–orbit coupling. The plasma frequency is Drude's, unscreened. All electrons are taken to have one mean free path λ, which isn't calculated. Correlations that make electrons heavier are left out."], "values": {"plasma_frequency_eV": 2.44, "rms_fermi_velocity_1e5_m_per_s": 3.09, "resistivity_times_mean_free_path_1e-16_ohm_m2": 28.4}, "structure": {"origin_choice": 2, "cell": {"a": 11.886}, "sites": [["Mg", "48f", 0.4261, 0.125, 0.125], ["Ti", "16c", 0, 0, 0], ["Ir", "32e", 0.2117, 0.2117, 0.2117]], "relaxed_in": "r²SCAN", "starting_structure": "a guess, made by putting other elements into another crystal's structure, and relaxing or resizing it with learned potentials"}, "ground_state": {"method": "r²SCAN", "program": "dft", "energy_above_hull_meV_per_atom": 0, "magnetic_order": "none"}, "notes_on_the_results": {"notes": ["On their own k-mesh, these sums have 0.42 states per eV and atom at the Fermi level."]}, "run_times": {"this_property": ["r²SCAN single point with band energies, 17 runs (24 atoms, 5×5×5 k-mesh): from 11 s (bands at 16 k-points) to 2.3 min (bands at 614 k-points) on 16 vCPUs, summing to 21 min.", "BoltzTraP2, band interpolation and Boltzmann transport, 7 runs (24 atoms): from 3 s (10 bands, 16 irreducible k-points) to 2.1 min (10 bands, 2,456 irreducible k-points) on 4 vCPUs (AMD EPYC), summing to 2.9 min.", "Together these used 5.7 vCPU-hours."]}}